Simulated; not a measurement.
{"material": "P6₃/mmc C(0001) on R-3 ZnPtF₆(12-32)", "family": "metals on semiconductors and insulators", "design": {"substrate": "ZnPtF6", "film": "C P6_3/mmc", "fit": 1}, "method": "One abrupt interface between two stoichiometric slabs in vacuum, at 0 K, with the film strained to the substrate. Indices are on the axes of each space group's standard setting. Each crystal was relaxed beforehand in r²SCAN+rVV10 in VASP. The learned potential PET-MAD ranked its faces and endings, and with D3 chose the arrangement, and but for magnetic metals and some other magnets set the film's thinning and inner displacements and each slab's far face, which DFT holds as they are. r²SCAN+rVV10 in our DFT code (PAW, 480 eV, dipole correction) relaxed up to 6 Å on each side of the interface, and the same atoms of each slab alone, for up to three pairs of endings. The values are those of the pair with the highest work of separation less the cost of its two cuts, which is the potential's less what the bare slabs gain in DFT. Band edges are those of the unstrained bulk crystals in HSE06, plus any spin–orbit shift from r²SCAN in VASP, lined up by the atoms' potentials in each slab's middle, and followed to the interface along any field there.", "check_against_measurements": {"summary": "The barriers were compared with published measurements on 249 pairs, whatever face was measured and with a pair's two barriers related by its measured gap, and were 0.45 eV off for electrons and 0.53 for holes (root mean square), with the largest misses on wide gaps. Their differences between two substrates under one metal beat predicting none, though for electrons only narrowly without the gaps of over 5 eV, but those between two metals on one substrate didn't: they were 0.44 eV off against 0.38, though 70% of those measured at 0.2 eV or more had the right sign. The works were compared with those of 62 pairs, mostly from liquid drops on ceramics or glass and then raised by 28% (the median by which the solid metals' calculated surface energies exceed their liquids' measured surface tensions), and were 0.76 J/m² too high on average, most of all on nitrides, SiC and diamond, and their differences were worse than predicting none (1.04 against 0.54 J/m²). The dipole is unchecked. Where two metals' barriers were calculated to differ by 0.65 eV or more, the measured difference was typically a third of that, so a ranking of metals is the calculation's, and may not hold in real contacts. The 25 electron barriers that were calculated at 0.6 eV or less, with 1.5 eV or more for holes, were 0.5 eV too low on average. About a fifth of the library was added after this comparison: most of its magnets, ordered alloys and semimetals, every crystal of over 24 atoms, and those with Pr, Nd or a noble gas. Eleven electron barriers with those metals, seven of them Cr's, were then 0.77 eV off, or 0.43 without Cr on BN, which was 2.2 eV too low. Three more were stopped unfinished.", "properties": {"electron barrier": {"bar": "missed, with an error in a change of substrate of 0.63 eV, against a bar of 0.40 and 1.31 for predicting no change", "least_change_taken_as_resolved": "0.65 eV"}, "hole barrier": {"bar": "missed, with an error in a change of substrate of 0.80 eV, against a bar of 0.40 and 1.71 for predicting no change", "least_change_taken_as_resolved": "0.8 eV"}}, "failed": {"a barrier's change between two metals on one substrate": "an error of 0.44 eV, against a bar of 0.40 and 0.38 for predicting no change", "work of separation": "an error in a change of 1.04 J/m², against a bar of 0.45 and 0.54 for predicting no change"}}, "known_limit": "Against measurements of liquid metals on crystals with a gap, this method's works of separation did worse than predicting no change. They are those of ideal, clean faces, and can be many times the measured ones, above all on diamond, SiC and nitrides. Our DFT code often warns that a k-mesh, which is shifted off Γ, lacks the crystal's symmetry. For 107 bulk crystals with that warning, the HSE06 gaps were within 0.1 eV of VASP's. Its effect on the slabs is untested.", "warnings": ["Nothing tests how far the two crystals would react in time, or whether this interface could be grown. Other faces, endings or oxygen contents can give very different values."], "caution": "Some of these results are doubtful; see the notes after them.", "substrate": {"formula": "ZnPtF6", "space_group": "R-3", "lattice_lengths_A": [4.885, 4.885, 13.763], "face": "(12-32)", "cells_in_the_ending": 1, "outer_planes_before_relaxing": "F₂, F at 0.5 Å, ZnPtF₂ at 1.4 Å, F₂ at 2.1 Å (the cut goes through a plane of F₂, and leaves it partly filled, with F)", "on_the_relaxed_bare_face": "each element's outermost atom lies at a depth of 0.0 Å for F, 1.3 Å for Pt and 1.6 Å for Zn", "hse06_gap_eV": 4.27, "r2scan_rvv10_gap_without_spin_orbit_coupling_eV": 2.73, "spin_orbit_coupling_included": true, "bare_ionisation_energy_eV": 10.28, "bare_electron_affinity_eV": 6.02}, "film": {"formula": "C", "space_group": "P6_3/mmc", "lattice_lengths_A": [2.456, 2.456, 6.64], "face": "(0001)", "cells_in_the_ending": 1, "outer_planes_before_relaxing": "C₂, C₂ at 3.3 Å", "note": "The lattice lengths are the unstrained crystal's, and the bare levels the strained film's.", "bare_work_function_eV": 4.18}, "fit": "12 cells of C(0001) on 1 of ZnPtF₆(12-32), with [11-20] along [2-201], in 60.9 Å² and 192 atoms; the film is strained by −0.6% and −2.4% in the plane and +0.2% along its normal", "values": {"electron_barrier_eV": 0.61, "hole_barrier_eV": 3.66, "work_of_separation_J_per_m2": 0.25, "shortest_distance_across_A": 2.75, "interface_dipole_eV": -2.45}, "standard_errors": {"electron_barrier_eV": 0.2, "hole_barrier_eV": 0.2, "interface_dipole_eV": 0.2}, "definitions": {"electron_barrier_eV": "The substrate's conduction edge less the Fermi level.", "hole_barrier_eV": "The Fermi level less the substrate's valence edge.", "work_of_separation_J_per_m2": "The energy to part the interface into two relaxed slabs, with the film still strained.", "shortest_distance_across_A": "The shortest distance between an atom of the substrate and one of the film.", "interface_dipole_eV": "How far joining raises the film's levels against the substrate's, from where a common vacuum level puts them.", "standard_errors": "Rough allowances for tied endings, a field in a slab, charge in r²SCAN's bands or a semimetal's gap on the k-mesh. They aren't statistical, and leave out the method's own error."}, "search": ["the learned potential PET-MAD, with D3's dispersion, relaxed 32 placings, and has a work of separation of 0.43 J/m² for this one", "ZnPtF₆ ends, before relaxing and in one cell of its face, in F₂, F at 0.5 Å, ZnPtF₂ at 1.4 Å, F₂ at 2.1 Å (the cut goes through a plane of F₂, and leaves it partly filled, with F)", "C ends, before relaxing and in one cell of its face, in C₂, C₂ at 3.3 Å"], "other_endings": [], "bonding": "shortest distance across 2.75 Å (C–F, the film's atom first); contacts within 1.17 times their covalent radii and 0.7 Å of both atoms' shortest: none", "structure": {"cell_A": [[7.27, 0.0, 0.0], [2.574, 8.372, 0.0], [0.0, 0.0, 46.08]], "symbols": "F F F Zn Pt F F F F F F Zn Pt F F F F F F Zn Pt F F F F F F Zn Pt F F F F F F Zn Pt F F F F F F Zn Pt F F F F F F Zn Pt F F F F F F Zn Pt F F F F F F Zn Pt F F F F F F Zn Pt F F F F F F Zn Pt F F F F F F Zn Pt F F F C C C C C C C C C C C C C C C C C C C C C C C C C C C C C C C C C C C C C C C C C C C C C C C C C C C C C C C C C C C C C C C C C C C C C C C C C C C C C C C C C C C C C C C C C C C C C C C C", "substrate_atoms": 96, "positions_from_the_learned_potential_A": [[2.33, 7.39, 6.72], [2.74, 4.72, 6.78], [7.51, 5.76, 7.39], [5.89, 6.26, 8.35], [2.11, 6.01, 7.99], [3.19, 2.42, 8.38], [6.15, 8.16, 8.15], [3.98, 6.23, 8.58], [1.09, 0.75, 8.85], [8.68, 7.39, 9.26], [1.83, 4.6, 9.37], [6.6, 0.84, 9.72], [2.9, 0.98, 9.56], [6.6, 5.56, 9.98], [6.86, 2.81, 9.86], [4.71, 1.18, 10.25], [4.44, 3.97, 10.4], [2.22, 2.17, 10.92], [5.23, 7.77, 10.78], [2.56, 4.14, 11.15], [6.21, 4.09, 11.2], [7.31, 0.45, 11.51], [2.95, 6.08, 11.47], [7.99, 4.26, 11.96], [7.71, 7.16, 11.97], [5.54, 5.39, 12.47], [5.84, 2.63, 12.42], [5.84, 7.38, 12.69], [9.5, 7.36, 12.74], [3.28, 3.7, 13.01], [3.64, 0.95, 13.02], [4.01, 7.58, 13.48], [1.14, 2.04, 13.52], [6.2, 0.3, 13.99], [1.87, 5.92, 14.0], [6.56, 2.26, 14.28], [2.93, 2.26, 14.28], [6.56, 6.96, 14.56], [6.92, 4.21, 14.58], [4.71, 2.48, 15.04], [4.42, 5.3, 15.08], [2.21, 3.56, 15.54], [2.58, 0.82, 15.55], [2.57, 5.52, 15.84], [6.21, 5.52, 15.84], [7.27, 1.85, 16.12], [2.93, 7.48, 16.13], [7.99, 5.74, 16.6], [5.13, 0.2, 16.63], [5.5, 6.83, 17.1], [5.86, 4.08, 17.11], [3.28, 0.42, 17.39], [6.92, 0.42, 17.39], [3.28, 5.12, 17.68], [3.64, 2.37, 17.69], [1.43, 0.64, 18.16], [1.14, 3.46, 18.19], [6.2, 1.72, 18.66], [9.14, 7.35, 18.67], [6.56, 3.68, 18.95], [2.93, 3.68, 18.95], [3.99, 0.01, 19.24], [6.92, 5.64, 19.25], [4.71, 3.9, 19.71], [4.42, 6.73, 19.75], [2.21, 4.99, 20.21], [2.58, 2.24, 20.22], [2.58, 6.92, 20.5], [6.21, 6.94, 20.49], [7.33, 3.32, 20.8], [0.34, 0.5, 20.76], [8.01, 7.11, 21.25], [5.13, 1.7, 21.21], [5.48, 8.21, 21.78], [5.79, 5.49, 21.73], [3.29, 1.78, 22.05], [6.92, 1.85, 21.98], [3.07, 6.5, 22.75], [3.63, 3.73, 22.46], [1.41, 1.9, 22.83], [8.47, 4.56, 23.35], [6.24, 3.13, 23.3], [6.42, 0.4, 23.18], [6.57, 5.06, 23.48], [3.04, 4.84, 23.93], [4.03, 1.32, 23.84], [7.19, 6.88, 23.8], [4.89, 5.13, 24.53], [4.56, 7.96, 24.62], [2.47, 6.05, 25.39], [2.89, 3.4, 25.15], [2.63, 7.77, 24.49], [6.47, 8.19, 25.12], [5.77, 0.06, 25.67], [3.26, 1.04, 26.43], [6.36, 6.71, 26.33], [2.07, 4.4, 39.36], [2.04, 3.0, 39.36], [2.08, 4.39, 35.82], [3.28, 3.7, 35.82], [2.03, 4.36, 32.35], [2.0, 2.96, 32.35], [2.05, 4.32, 28.82], [3.26, 3.62, 28.84], [0.82, 2.3, 39.36], [0.79, 0.91, 39.36], [0.83, 2.3, 35.82], [2.03, 1.6, 35.82], [0.78, 2.27, 32.36], [0.75, 0.87, 32.36], [0.8, 2.23, 28.85], [2.0, 1.53, 28.88], [6.84, 0.21, 39.36], [9.39, 7.19, 39.36], [6.85, 0.21, 35.82], [3.35, 7.88, 35.82], [6.8, 0.18, 32.36], [9.34, 7.15, 32.36], [6.82, 0.14, 28.88], [3.33, 7.81, 28.88], [8.17, 6.49, 39.36], [8.14, 5.09, 39.36], [8.17, 6.49, 35.82], [2.1, 5.79, 35.82], [8.12, 6.45, 32.36], [8.1, 5.06, 32.36], [8.14, 6.41, 28.87], [2.08, 5.72, 28.83], [4.49, 4.4, 39.36], [4.46, 3.0, 39.36], [4.5, 4.39, 35.82], [5.7, 3.7, 35.82], [4.45, 4.36, 32.36], [4.42, 2.97, 32.36], [4.48, 4.32, 28.84], [5.68, 3.62, 28.84], [3.24, 2.3, 39.36], [3.21, 0.91, 39.36], [3.25, 2.3, 35.82], [4.45, 1.6, 35.82], [3.2, 2.27, 32.36], [3.17, 0.87, 32.36], [3.22, 2.23, 28.88], [4.43, 1.53, 28.9], [1.99, 0.21, 39.36], [4.54, 7.19, 39.36], [2.0, 0.21, 35.82], [5.78, 7.88, 35.82], [1.95, 0.17, 32.36], [4.5, 7.15, 32.36], [1.98, 0.13, 28.91], [5.75, 7.81, 28.93], [3.32, 6.49, 39.36], [3.29, 5.09, 39.36], [3.32, 6.49, 35.82], [4.53, 5.79, 35.82], [3.28, 6.46, 32.36], [3.25, 5.06, 32.36], [3.29, 6.41, 28.85], [4.5, 5.72, 28.86], [6.92, 4.4, 39.36], [6.89, 3.0, 39.36], [6.92, 4.39, 35.82], [8.13, 3.7, 35.82], [6.88, 4.36, 32.36], [6.85, 2.96, 32.36], [6.9, 4.32, 28.84], [8.1, 3.62, 28.83], [5.67, 2.3, 39.36], [5.64, 0.91, 39.36], [5.67, 2.3, 35.82], [6.88, 1.6, 35.82], [5.63, 2.27, 32.36], [5.6, 0.87, 32.36], [5.64, 2.23, 28.86], [6.85, 1.53, 28.86], [4.42, 0.21, 39.36], [6.96, 7.19, 39.36], [4.42, 0.21, 35.82], [8.2, 7.88, 35.82], [4.38, 0.17, 32.36], [6.92, 7.15, 32.36], [4.4, 0.13, 28.92], [8.18, 7.81, 28.89], [5.74, 6.49, 39.36], [5.71, 5.09, 39.36], [5.75, 6.49, 35.82], [6.95, 5.79, 35.82], [5.7, 6.45, 32.36], [5.68, 5.06, 32.36], [5.72, 6.41, 28.91], [6.92, 5.71, 28.88]], "relaxed_positions_A": [[2.33, 7.39, 6.72], [2.74, 4.72, 6.78], [7.51, 5.76, 7.39], [5.89, 6.26, 8.35], [2.11, 6.01, 7.99], [3.19, 2.42, 8.38], [6.15, 8.16, 8.15], [3.98, 6.23, 8.58], [1.09, 0.75, 8.85], [8.68, 7.39, 9.26], [1.83, 4.6, 9.37], [6.6, 0.84, 9.72], [2.9, 0.98, 9.56], [6.6, 5.56, 9.98], [6.86, 2.81, 9.86], [4.71, 1.18, 10.25], [4.44, 3.97, 10.4], [2.22, 2.17, 10.92], [5.23, 7.77, 10.78], [2.56, 4.14, 11.15], [6.21, 4.09, 11.2], [7.31, 0.45, 11.51], [2.95, 6.08, 11.47], [7.99, 4.26, 11.96], [7.71, 7.16, 11.97], [5.54, 5.39, 12.47], [5.84, 2.63, 12.42], [5.84, 7.38, 12.69], [9.5, 7.36, 12.74], [3.28, 3.7, 13.01], [3.64, 0.95, 13.02], [4.01, 7.58, 13.48], [1.14, 2.04, 13.52], [6.2, 0.3, 13.99], [1.87, 5.92, 14.0], [6.56, 2.26, 14.28], [2.93, 2.26, 14.28], [6.56, 6.96, 14.56], [6.92, 4.21, 14.58], [4.71, 2.48, 15.04], [4.42, 5.3, 15.08], [2.21, 3.56, 15.54], [2.58, 0.82, 15.55], [2.57, 5.52, 15.84], [6.21, 5.52, 15.84], [7.27, 1.85, 16.12], [2.93, 7.48, 16.13], [7.99, 5.74, 16.6], [5.13, 0.2, 16.63], [5.5, 6.83, 17.1], [5.86, 4.08, 17.11], [3.28, 0.42, 17.39], [6.92, 0.42, 17.39], [3.28, 5.12, 17.68], [3.64, 2.37, 17.69], [1.43, 0.64, 18.16], [1.14, 3.46, 18.19], [6.2, 1.72, 18.66], [9.14, 7.35, 18.67], [6.56, 3.68, 18.95], [2.93, 3.68, 18.95], [3.99, 0.01, 19.24], [6.92, 5.64, 19.25], [4.71, 3.9, 19.71], [4.42, 6.73, 19.75], [2.21, 4.99, 20.21], [2.58, 2.24, 20.22], [2.59, 6.92, 20.55], [6.2, 6.94, 20.48], [7.3, 3.31, 20.79], [0.33, 0.52, 20.76], [7.99, 7.14, 21.25], [5.15, 1.68, 21.25], [5.49, 8.23, 21.75], [5.81, 5.49, 21.71], [3.31, 1.81, 22.07], [6.94, 1.85, 22.02], [3.2, 6.51, 22.46], [3.64, 3.77, 22.32], [1.43, 1.96, 22.82], [8.44, 4.72, 23.04], [6.28, 3.14, 23.35], [6.54, 0.38, 23.24], [6.55, 5.09, 23.48], [2.99, 4.95, 23.7], [4.06, 1.38, 23.84], [7.11, 6.92, 23.87], [4.81, 5.19, 24.39], [4.48, 8.06, 24.56], [2.35, 6.14, 25.14], [2.74, 3.52, 24.91], [2.59, 8.02, 24.83], [6.37, 8.28, 25.14], [5.66, 0.16, 25.79], [3.12, 1.17, 26.36], [6.16, 6.81, 26.34], [2.05, 4.29, 39.17], [2.02, 2.89, 39.17], [2.05, 4.28, 35.63], [3.25, 3.59, 35.63], [2.04, 4.32, 32.31], [2.01, 2.93, 32.31], [2.04, 4.34, 28.96], [3.24, 3.65, 28.97], [0.8, 2.19, 39.17], [0.77, 0.8, 39.17], [0.8, 2.19, 35.63], [2.0, 1.49, 35.63], [0.79, 2.23, 32.31], [0.76, 0.83, 32.32], [0.79, 2.25, 28.97], [1.99, 1.56, 29.0], [6.82, 0.1, 39.17], [9.36, 7.08, 39.17], [6.82, 0.1, 35.63], [3.33, 7.77, 35.63], [6.81, 0.13, 32.32], [9.36, 7.11, 32.31], [6.81, 0.16, 28.98], [3.32, 7.83, 28.98], [8.14, 6.38, 39.17], [8.11, 4.98, 39.17], [8.15, 6.38, 35.63], [2.08, 5.68, 35.63], [8.14, 6.41, 32.31], [8.11, 5.02, 32.31], [8.14, 6.44, 28.98], [2.07, 5.74, 28.96], [4.47, 4.29, 39.17], [4.44, 2.89, 39.17], [4.47, 4.28, 35.63], [5.68, 3.59, 35.63], [4.46, 4.32, 32.31], [4.43, 2.92, 32.31], [4.46, 4.34, 28.98], [5.67, 3.64, 28.97], [3.22, 2.19, 39.17], [3.19, 0.8, 39.17], [3.23, 2.19, 35.63], [4.43, 1.49, 35.63], [3.21, 2.23, 32.32], [3.19, 0.83, 32.32], [3.21, 2.25, 29.0], [4.41, 1.55, 29.01], [1.97, 0.1, 39.17], [4.52, 7.08, 39.17], [1.98, 0.1, 35.63], [5.75, 7.77, 35.63], [1.97, 0.14, 32.32], [4.51, 7.11, 32.32], [1.96, 0.16, 29.01], [5.74, 7.83, 29.04], [3.3, 6.38, 39.17], [3.27, 4.98, 39.17], [3.3, 6.38, 35.63], [4.5, 5.68, 35.63], [3.29, 6.42, 32.31], [3.26, 5.02, 32.31], [3.29, 6.44, 28.97], [4.49, 5.74, 28.99], [6.89, 4.29, 39.17], [6.86, 2.89, 39.17], [6.9, 4.28, 35.63], [8.1, 3.59, 35.63], [6.89, 4.32, 32.31], [6.86, 2.92, 32.31], [6.89, 4.35, 28.97], [8.09, 3.65, 28.96], [5.64, 2.19, 39.17], [5.61, 0.8, 39.17], [5.65, 2.19, 35.63], [6.85, 1.49, 35.63], [5.64, 2.23, 32.31], [5.61, 0.83, 32.32], [5.63, 2.25, 28.98], [6.84, 1.55, 28.97], [4.39, 0.1, 39.17], [6.94, 7.08, 39.17], [4.4, 0.1, 35.63], [8.18, 7.77, 35.63], [4.39, 0.13, 32.32], [6.93, 7.11, 32.32], [4.38, 0.16, 29.02], [8.16, 7.83, 28.99], [5.72, 6.38, 39.17], [5.69, 4.98, 39.17], [5.72, 6.38, 35.63], [6.93, 5.68, 35.63], [5.71, 6.41, 32.32], [5.68, 5.02, 32.31], [5.71, 6.44, 29.02], [6.92, 5.74, 29.0]], "largest_force_eV_per_A": 0.119}, "notes_on_the_results": {"warnings": ["ZnPtF₆'s bare levels, and so the dipole, are those of its partly filled plane, and may be far from a real surface's. So may the line-up, where the crystals hardly bond.", "The Fermi level has reached r²SCAN's own conduction band, whose carriers hold it back, so the barriers are less sure. The edges are read just behind the relaxed atoms.", "C has few states at its Fermi level, which its faces, strain or doping can therefore move, and it's calculated without spin–orbit coupling. On this k-mesh its slab shows a gap of 0.37 eV, within which that level is unsure, and the standard errors allow half of it."]}, "run_times": ["structure search with the learned potential PET-MAD and D3 (192 atoms): 937 s on 16 vCPUs (AMD EPYC).", "r²SCAN+rVV10 potentials and edges of a bulk crystal in our DFT code (8 atoms): 7 s on 16 vCPUs (AMD EPYC).", "HSE06 band edges of a bulk crystal in our DFT code (8 atoms): 16 s on 16 vCPUs (Intel Xeon).", "r²SCAN+rVV10 relaxation of a slab in our DFT code, 3 runs (96 to 192 atoms): 109 to 542 s each on 16 vCPUs (AMD EPYC, Intel Xeon).", "r²SCAN+rVV10 single point of a slab in our DFT code, 2 runs (96 to 192 atoms): 143 to 497 s each on 60 vCPUs (AMD EPYC).", "r²SCAN+rVV10 single point of a slab in our DFT code (96 atoms): 162 s on 16 vCPUs (Intel Xeon)."]}